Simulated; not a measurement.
{"material": "amorphous Si₄₈Sr₂₉Ta₂₃ oxynitride with 32% N", "family": "silicate, aluminate and oxynitride glasses", "design": {"Al": 0, "Mg": 0, "Sr": 29, "La": 0, "Y": 0, "Sc": 0, "Ta": 23, "Ti": 0, "nitrogen": 32}, "nominal_atomic_percent": {"Si": 18.65, "Sr": 11.27, "Ta": 8.94, "O": 41.58, "N": 19.56}, "method": "One small cell of this glass, which a learned potential quenched from the melt. r²SCAN in the DFT code relaxed the atoms without spin, in a cell whose volume the potential had set, and HSE06 was run on the result. A gap lies between a cell's highest filled and lowest empty levels at Γ, so tail and defect states count. The formation energy is from the elements' crystals and O₂ and N₂ molecules, with no correction. The quench is many orders of magnitude faster than any real melt's, and the glass has no hydrogen or pores, so a deposited film may be denser or lighter. This composition may crystallise, unmix or lose nitrogen when it is really melted.", "check_against_measurements": "None of these values has been checked against measurements.", "atoms_in_the_cell": {"N": 15, "O": 32, "Si": 14, "Sr": 9, "Ta": 7}, "shows_crystalline_order": false, "formation_energy_ev_per_atom": -2.415, "r2scan_gap_ev": 2.949, "hse06_gap_ev": 3.88, "relaxation": {"converged": true, "steps": 24, "energy_change_ev": -0.542, "largest_force_left_ev_per_angstrom": 0.031}, "structure_from_the_learned_potential": {"cubic_cell_side_angstrom": 10.423, "positions_angstrom": {"N": [[7.635, 1.467, 8.022], [4.438, 9.913, 7.594], [8.525, 9.439, 9.157], [2.751, 1.357, 8.869], [7.151, 4.917, 4.617], [4.455, 6.0, 7.619], [8.605, 3.058, 10.302], [10.395, 1.29, 8.848], [8.742, 9.613, 1.828], [3.315, 2.671, 1.324], [9.502, 4.151, 5.621], [2.972, 10.269, 4.305], [2.079, 3.368, 3.448], [4.28, 5.301, 3.983], [5.183, 3.141, 8.283]], "O": [[8.978, 3.658, 2.875], [3.998, 2.615, 4.867], [3.488, 4.325, 9.696], [0.702, 2.956, 0.72], [9.526, 10.282, 6.802], [5.491, 9.264, 5.262], [7.533, 7.045, 0.337], [8.101, 8.909, 4.369], [6.007, 2.281, 0.144], [1.804, 0.678, 2.33], [0.124, 4.015, 8.751], [9.728, 6.234, 6.974], [1.592, 5.185, 1.535], [6.099, 7.283, 3.721], [2.486, 8.914, 9.199], [4.387, 0.171, 10.319], [2.36, 8.398, 2.408], [7.84, 2.143, 4.597], [1.81, 0.014, 6.815], [10.392, 7.455, 10.288], [5.131, 1.053, 2.792], [0.27, 9.439, 3.814], [7.121, 7.315, 6.234], [2.831, 7.597, 5.961], [2.382, 4.888, 5.768], [6.297, 5.363, 2.013], [7.524, 4.523, 7.768], [5.999, 5.216, 9.747], [1.196, 2.599, 6.797], [9.663, 7.209, 2.865], [4.926, 7.275, 0.518], [1.688, 6.042, 7.749]], "Si": [[1.413, 1.309, 7.84], [6.716, 8.231, 4.914], [5.877, 5.614, 3.631], [10.18, 2.737, 9.8], [8.355, 3.668, 4.336], [1.902, 3.593, 1.707], [3.029, 6.152, 6.801], [6.113, 6.205, 0.622], [8.955, 0.416, 8.205], [3.462, 10.18, 9.013], [9.259, 8.738, 3.189], [3.292, 4.064, 4.484], [4.731, 4.73, 8.695], [1.785, 9.708, 3.151]], "Sr": [[10.247, 1.289, 5.053], [6.077, 8.144, 8.44], [7.569, 1.714, 1.935], [1.556, 6.453, 3.573], [4.733, 9.112, 2.109], [0.375, 8.356, 7.858], [5.946, 1.499, 6.104], [2.485, 6.692, 10.262], [9.438, 5.234, 1.178]], "Ta": [[4.12, 2.304, 9.999], [3.402, 1.64, 3.148], [7.117, 2.943, 9.029], [0.505, 4.5, 6.972], [3.458, 9.447, 6.03], [8.89, 8.472, 0.286], [8.058, 5.52, 6.345]]}}, "structure_relaxed_by_dft": {"cubic_cell_side_angstrom": 10.423, "positions_angstrom": {"N": [[7.501, 1.471, 8.028], [4.313, 10.043, 7.249], [8.4, 9.524, 9.317], [2.672, 1.383, 8.798], [7.145, 4.842, 4.657], [4.378, 6.106, 7.707], [8.533, 3.084, 10.308], [10.281, 1.298, 8.859], [8.766, 9.556, 2.004], [3.306, 2.694, 1.263], [9.48, 4.143, 5.636], [3.09, 10.175, 4.334], [2.113, 3.441, 3.369], [4.298, 5.316, 4.018], [5.093, 3.219, 8.319]], "O": [[8.995, 3.682, 2.865], [3.995, 2.607, 4.8], [3.428, 4.374, 9.747], [0.674, 2.984, 0.703], [9.278, 10.183, 6.871], [6.162, 9.511, 5.032], [7.587, 6.99, 0.397], [8.578, 8.443, 4.554], [5.953, 2.223, 0.136], [1.91, 0.585, 2.293], [0.059, 3.996, 8.749], [9.689, 6.18, 7.048], [1.615, 5.242, 1.438], [6.257, 7.241, 3.849], [2.539, 8.918, 8.829], [4.517, 0.167, 9.962], [2.541, 8.336, 2.375], [7.886, 2.109, 4.548], [1.453, 0.076, 6.795], [0.004, 7.656, 10.288], [5.109, 1.087, 2.712], [0.472, 9.302, 3.822], [7.139, 7.267, 6.355], [2.693, 7.55, 5.953], [2.401, 4.861, 5.785], [6.271, 5.41, 2.055], [7.454, 4.508, 7.79], [5.909, 5.299, 9.81], [1.096, 2.618, 6.785], [9.886, 7.114, 2.684], [5.011, 7.438, 0.622], [1.643, 5.996, 7.775]], "Si": [[1.278, 1.387, 7.876], [7.023, 8.193, 4.976], [5.906, 5.604, 3.687], [10.097, 2.74, 9.833], [8.38, 3.653, 4.331], [1.923, 3.66, 1.623], [2.977, 6.152, 6.832], [6.109, 6.272, 0.679], [8.807, 0.421, 8.26], [3.442, 10.261, 8.799], [9.476, 8.575, 3.197], [3.306, 4.064, 4.468], [4.656, 4.812, 8.756], [1.953, 9.626, 3.128]], "Sr": [[10.075, 1.104, 5.084], [5.926, 8.287, 8.461], [7.578, 1.709, 1.933], [1.654, 6.392, 3.548], [5.007, 9.043, 2.584], [0.164, 8.304, 7.908], [5.917, 1.389, 5.926], [2.535, 6.92, 10.365], [9.465, 5.219, 1.15]], "Ta": [[4.128, 2.329, 9.906], [3.404, 1.701, 3.028], [7.034, 2.934, 9.05], [0.489, 4.5, 7.0], [2.96, 9.494, 6.118], [8.85, 8.487, 0.381], [8.03, 5.483, 6.384]]}}, "run_times": ["a learned potential's quench at 7 K/ps in LAMMPS, 4 melts to a run, 4 runs (399 to 401 atoms): 3,568 to 4,222 s each on 4 vCPUs (AMD EPYC).", "a learned potential's quench of 6 small cells in LAMMPS (77 atoms): 264 s on 4 vCPUs (AMD EPYC).", "r²SCAN relaxation, 6 runs (77 to 82 atoms): 49 to 181 s each on 16 vCPUs (AMD EPYC, Intel Xeon).", "r²SCAN single point, 6 runs (77 to 82 atoms): 7 to 11 s each on 16 vCPUs (AMD EPYC).", "HSE06 single point, 6 runs (77 to 82 atoms): 13 to 23 s each on 16 vCPUs (AMD EPYC)."]}